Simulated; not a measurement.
{"material": "C2/c Y₂SiO₅(10-1) on P4₂/mnm SnO₂(110)", "family": "junctions of semiconductors and insulators", "design": {"substrate": "SnO2", "film": "Y2SiO5", "fit": 1}, "method": "One abrupt interface between two stoichiometric slabs in vacuum, at 0 K, with the film strained to the substrate. Indices are on the axes of each space group's standard setting. Each crystal was relaxed beforehand in r²SCAN+rVV10 in VASP. The learned potential PET-MAD ranked its faces and endings, and with D3 chose the arrangement, and but for magnetic metals and some other magnets set the film's thinning and inner displacements and each slab's far face, which DFT holds as they are. r²SCAN+rVV10 in our DFT code (PAW, 480 eV, dipole correction) relaxed up to 6 Å on each side of the interface, and the same atoms of each slab alone, for up to three pairs of endings. The values are those of the pair with the highest work of separation less the cost of its two cuts, which is the potential's less what the bare slabs gain in DFT. Band edges are those of the unstrained bulk crystals in HSE06, plus any spin–orbit shift from r²SCAN in VASP, lined up by the atoms' potentials in each slab's middle, and followed to the interface along any field there.", "check_against_measurements": {"summary": "The valence offsets were compared with published measurements on 103 pairs, whatever face was measured, and the conduction offsets on 40, many of them derived from measured gaps. They were 0.91 and 0.93 eV off (root mean square). Half of the valence offsets were within 0.38 eV, but 19 missed by over 1 eV, and the worst by 3.9 eV. Sorted afterwards, those with a face that is said to be made neutral by a partly filled plane, or with a warning of a field, did no better than predicting no change, and those with a gap of over 6 eV were about 1.2 eV off. The work and the dipole are unchecked. About a fifth of the library was added after this comparison: most of its magnets, ordered alloys and semimetals, every crystal of over 24 atoms, and those with Pr, Nd or a noble gas.", "properties": {"valence offset": {"bar": "missed, with a mean error in a change of 0.92 eV, against a bar of 0.35 and 1.76 for predicting no change", "least_change_taken_as_resolved": "0.95 eV"}, "conduction offset": {"bar": "missed, with a mean error in a change of 0.70 eV, against a bar of 0.35 and 1.42 for predicting no change", "least_change_taken_as_resolved": "0.95 eV"}}}, "known_limit": "Our DFT code often warns that a k-mesh, which is shifted off Γ, lacks the crystal's symmetry. For 107 bulk crystals with that warning, the HSE06 gaps were within 0.1 eV of VASP's. Its effect on the slabs is untested.", "warnings": ["Only those faces of Y₂SiO₅ that have small cells were tried, so it may have one of lower energy.", "Nothing tests how far the two crystals would react in time, or whether this interface could be grown. Other faces, endings or oxygen contents can give very different values."], "caution": "Some of these results are doubtful; see the notes after them.", "substrate": {"formula": "SnO2", "space_group": "P4_2/mnm", "lattice_lengths_A": [4.752, 4.752, 3.205], "face": "(110)", "cells_in_the_ending": 1, "outer_planes_before_relaxing": "O, Sn₂O₂ at 1.3 Å, O at 2.6 Å", "on_the_relaxed_bare_face": "each element's outermost atom lies at a depth of 0.0 Å for O and 1.2 Å for Sn", "hse06_gap_eV": 2.85, "r2scan_rvv10_gap_without_spin_orbit_coupling_eV": 1.75, "spin_orbit_coupling_included": true, "bare_ionisation_energy_eV": 9.12, "bare_electron_affinity_eV": 6.27}, "film": {"formula": "Y2SiO5", "space_group": "C2/c", "lattice_lengths_A": [14.412, 6.704, 10.377], "face": "(10-1)", "cells_in_the_ending": 1, "outer_planes_before_relaxing": "O₄, Y₂ at 0.4 Å, Si₂O₂ at 1.0 Å, Y₂O₂ at 1.7 Å", "on_the_relaxed_bare_face": "each element's outermost atom lies at a depth of 0.0 Å for O, 0.6 Å for Y and 0.9 Å for Si", "note": "The lattice lengths are the unstrained crystal's, and the bare levels the strained film's.", "hse06_gap_eV": 6.56, "r2scan_rvv10_gap_without_spin_orbit_coupling_eV": 5.42, "spin_orbit_coupling_included": true, "bare_ionisation_energy_eV": 8.0, "bare_electron_affinity_eV": 1.44}, "fit": "1 cell of Y₂SiO₅(10-1) on 4 of SnO₂(110), with [010] along [1-10], in 86.1 Å² and 272 atoms; the film is strained by +2.7% and +0.2% in the plane and −0.9% along its normal", "values": {"valence_offset_eV": 0.21, "conduction_offset_eV": 3.92, "work_of_separation_J_per_m2": 1.41, "shortest_distance_across_A": 2.02, "interface_dipole_eV": -0.91, "alignment": "staggered (type II), with the lower conduction edge in SnO₂ and the higher valence edge in Y₂SiO₅"}, "standard_errors": {}, "definitions": {"valence_offset_eV": "The film's valence edge less the substrate's.", "conduction_offset_eV": "The film's conduction edge less the substrate's.", "work_of_separation_J_per_m2": "The energy to part the interface into two relaxed slabs, with the film still strained.", "shortest_distance_across_A": "The shortest distance between an atom of the substrate and one of the film.", "interface_dipole_eV": "How far joining raises the film's levels against the substrate's, from where a common vacuum level puts them."}, "search": ["the learned potential PET-MAD, with D3's dispersion, relaxed 32 placings of 2 pairs of endings, and has a work of separation of 1.35 J/m² for this one", "SnO₂ ends, before relaxing and in one cell of its face, in O, Sn₂O₂ at 1.3 Å, O at 2.6 Å", "Y₂SiO₅ ends, before relaxing and in one cell of its face, in O₄, Y₂ at 0.4 Å, Si₂O₂ at 1.0 Å, Y₂O₂ at 1.7 Å"], "other_endings": ["in the same DFT with Y₂SiO₅ ending in O₂, Y₂O₂ at 0.4 Å, Si₂O₂ at 1.2 Å, Y₂O₂ at 1.8 Å, which ranks 0.45 J/m² behind: valence offset +1.55 eV, conduction offset +5.26 eV, dipole −0.42 eV and work of separation 1.04 J/m², with a bare ionisation energy of 7.15 eV for Y₂SiO₅ and O–Sn nearest across (its joined cell's furthest atom, of O, moved 1.11 Å)"], "bonding": "shortest distance across 2.02 Å (O–Sn, the film's atom first); contacts within 1.17 times their covalent radii and 0.7 Å of both atoms' shortest: O–Sn 4.6 per nm² at 2.02–2.11 Å, Y–O 7.0 per nm² at 2.34–2.76 Å", "structure": {"cell_A": [[0.0, 6.72, 0.0], [-12.819, 0.0, 0.0], [0.0, 0.0, 53.76]], "symbols": "O Sn Sn O O O O Sn Sn O O O O Sn Sn O O O O Sn Sn O O O O Sn Sn O O O O Sn Sn O O O O Sn Sn O O O O Sn Sn O O O O Sn Sn O O O O Sn Sn O O O O Sn Sn O O O O Sn Sn O O O O Sn Sn O O O O Sn Sn O O O O Sn Sn O O O O Sn Sn O O O O Sn Sn O O O O Sn Sn O O O O Sn Sn O O O O Sn Sn O O O O Sn Sn O O O O Sn Sn O O O O Sn Sn O O O O Sn Sn O O O O O O O Y Y O O Si Si Y Y O O O O O O O O Y Y Si Si O O Y Y O O O O O O O O Y Y O O Si Si Y Y O O O O O O O O Y Y Si Si O O Y Y O O O O O O O O Y Y O O Si Si Y Y O O O O O O O O Y Y Si Si O O Y Y O O O O O O O O Y Y O O Si Si Y Y O O O O O O O O Y Y Si Si O O Y Y O O O O", "substrate_atoms": 144, "positions_from_the_learned_potential_A": [[-9.62, 0.0, 7.0], [-9.62, 3.36, 8.44], [-8.01, 6.72, 8.16], [-8.01, 2.11, 8.17], [-8.01, 4.6, 8.17], [-9.61, 6.72, 9.61], [-9.62, 3.36, 10.43], [-9.61, 6.72, 11.66], [-8.01, 3.36, 11.75], [-8.01, 5.4, 11.71], [-8.01, 1.31, 11.71], [-9.61, 3.36, 13.0], [-9.61, 0.0, 13.75], [-9.61, 3.36, 15.06], [-8.01, 0.0, 15.06], [-8.01, 2.05, 15.06], [-8.01, 4.67, 15.06], [-9.61, 0.0, 16.36], [-9.61, 3.36, 17.11], [-9.61, 0.0, 18.42], [-8.01, 3.36, 18.42], [-8.01, 5.41, 18.42], [-8.01, 1.31, 18.42], [-9.61, 3.36, 19.73], [-9.61, 0.0, 20.47], [-9.61, 3.36, 21.78], [-8.01, 0.01, 21.74], [-8.0, 2.06, 21.75], [-8.0, 4.68, 21.79], [-9.6, 0.03, 23.07], [-9.57, 3.32, 23.81], [-9.72, 0.04, 25.09], [-7.97, 3.32, 25.17], [-8.01, 5.47, 25.31], [-8.05, 1.27, 25.27], [-9.58, 3.51, 26.4], [-6.41, 0.0, 7.0], [-6.41, 3.36, 8.44], [-4.81, 6.72, 8.16], [-4.81, 2.11, 8.17], [-4.81, 4.6, 8.17], [-6.41, 6.72, 9.61], [-6.41, 3.36, 10.43], [-6.41, 6.72, 11.66], [-4.81, 3.36, 11.75], [-4.81, 5.4, 11.71], [-4.81, 1.31, 11.71], [-6.41, 3.36, 13.0], [-6.41, 0.0, 13.75], [-6.41, 3.36, 15.06], [-4.81, 0.0, 15.06], [-4.81, 2.05, 15.06], [-4.81, 4.67, 15.06], [-6.41, 0.0, 16.36], [-6.41, 3.36, 17.11], [-6.41, 0.0, 18.42], [-4.81, 3.36, 18.42], [-4.81, 5.41, 18.42], [-4.81, 1.31, 18.42], [-6.41, 3.36, 19.73], [-6.41, 0.0, 20.47], [-6.41, 3.36, 21.78], [-4.81, 0.0, 21.77], [-4.8, 2.06, 21.79], [-4.8, 4.67, 21.81], [-6.43, 0.04, 23.07], [-6.4, 3.33, 23.85], [-6.39, 0.08, 25.09], [-4.73, 3.41, 25.15], [-4.83, 5.45, 24.99], [-4.76, 1.35, 25.14], [-6.25, 3.47, 26.46], [-3.21, 0.0, 7.0], [-3.21, 3.36, 8.44], [-1.6, 6.72, 8.16], [-1.6, 2.11, 8.17], [-1.6, 4.6, 8.17], [-3.2, 6.72, 9.61], [-3.21, 3.36, 10.43], [-3.2, 6.72, 11.66], [-1.6, 3.36, 11.75], [-1.6, 5.4, 11.71], [-1.6, 1.31, 11.71], [-3.2, 3.36, 13.0], [-3.2, 0.0, 13.75], [-3.2, 3.36, 15.06], [-1.6, 0.0, 15.06], [-1.6, 2.05, 15.06], [-1.6, 4.67, 15.06], [-3.2, 0.0, 16.36], [-3.2, 3.36, 17.11], [-3.2, 0.0, 18.42], [-1.6, 3.36, 18.42], [-1.6, 5.41, 18.42], [-1.6, 1.31, 18.42], [-3.2, 3.36, 19.73], [-3.2, 0.0, 20.47], [-3.2, 3.36, 21.77], [-1.6, 0.0, 21.75], [-1.6, 2.06, 21.78], [-1.6, 4.67, 21.79], [-3.18, 0.01, 23.08], [-3.16, 3.34, 23.84], [-3.24, 6.71, 25.11], [-1.56, 3.25, 25.16], [-1.65, 5.37, 25.32], [-1.61, 1.21, 25.26], [-3.09, 3.48, 26.53], [-0.0, 0.0, 7.0], [-0.0, 3.36, 8.44], [-11.22, 6.72, 8.16], [-11.22, 2.11, 8.17], [-11.22, 4.6, 8.17], [-12.82, 6.72, 9.61], [-0.0, 3.36, 10.43], [-0.0, 6.72, 11.66], [-11.22, 3.36, 11.75], [-11.22, 5.4, 11.71], [-11.22, 1.31, 11.71], [0.0, 3.36, 13.0], [0.0, 0.0, 13.75], [0.0, 3.36, 15.06], [-11.22, 0.0, 15.06], [-11.22, 2.05, 15.06], [-11.22, 4.67, 15.06], [0.0, 0.0, 16.36], [0.0, 3.36, 17.11], [0.0, 0.0, 18.42], [-11.22, 3.36, 18.42], [-11.22, 5.41, 18.42], [-11.22, 1.31, 18.42], [0.0, 3.36, 19.73], [0.0, 0.0, 20.47], [-12.82, 3.36, 21.78], [-11.22, 6.72, 21.78], [-11.22, 2.05, 21.78], [-11.21, 4.67, 21.79], [-0.04, 0.02, 23.07], [-0.01, 3.34, 23.86], [-12.82, 6.66, 25.11], [-11.18, 3.39, 25.15], [-11.24, 5.4, 24.85], [-11.29, 1.34, 25.1], [-12.81, 3.3, 26.58], [-7.03, 2.75, 46.57], [-0.63, 3.03, 46.57], [-4.44, 1.66, 46.76], [-10.85, 4.11, 46.76], [-9.16, 2.86, 46.1], [-2.75, 2.91, 46.09], [-3.19, 4.98, 45.81], [-9.61, 0.8, 45.82], [-5.76, 2.02, 45.89], [-12.17, 3.75, 45.89], [-11.65, 0.42, 45.05], [-5.24, 5.35, 45.05], [-5.1, 3.1, 44.79], [-11.52, 2.67, 44.79], [-12.66, 5.09, 45.03], [-6.26, 0.68, 45.03], [-1.09, 0.76, 44.36], [-7.5, 5.01, 44.36], [-8.62, 2.64, 43.9], [-2.21, 3.13, 43.89], [-1.91, 5.4, 44.03], [-8.32, 0.37, 44.03], [-7.96, 3.97, 43.18], [-1.55, 1.8, 43.18], [-10.54, 0.48, 43.22], [-4.13, 5.29, 43.22], [-4.45, 2.9, 42.66], [-10.87, 2.87, 42.66], [-9.28, 4.55, 42.43], [-2.87, 1.21, 42.43], [-6.71, 3.61, 42.23], [-0.3, 2.16, 42.23], [-1.6, 5.53, 41.72], [-8.0, 0.24, 41.73], [-11.86, 4.6, 41.49], [-5.45, 1.18, 41.48], [-3.85, 6.22, 41.26], [-10.26, 6.27, 41.26], [-10.64, 1.85, 40.77], [-4.23, 3.92, 40.77], [-0.37, 5.17, 40.72], [-6.78, 0.58, 40.72], [-6.43, 3.73, 40.01], [-0.01, 2.03, 40.01], [-12.55, 6.49, 39.95], [-6.16, 5.99, 39.95], [-7.27, 1.65, 39.59], [-0.86, 4.1, 39.59], [-8.6, 4.11, 39.34], [-2.19, 1.66, 39.33], [-3.32, 6.0, 38.99], [-9.72, 6.49, 38.99], [-9.45, 2.03, 38.92], [-3.04, 3.73, 38.92], [-2.69, 0.59, 38.21], [-9.1, 5.18, 38.21], [-5.23, 3.92, 38.16], [-11.64, 1.84, 38.16], [-12.02, 6.26, 37.67], [-5.62, 6.22, 37.67], [-4.02, 1.16, 37.44], [-10.43, 4.58, 37.46], [-1.45, 0.22, 37.24], [-7.86, 5.56, 37.23], [-9.17, 2.18, 36.67], [-2.75, 3.56, 36.67], [-6.6, 1.24, 36.47], [-0.19, 4.54, 36.46], [-11.41, 2.86, 36.24], [-5.0, 2.91, 36.24], [-5.38, 5.21, 35.74], [-11.79, 0.56, 35.74], [-7.92, 1.81, 35.7], [-1.51, 3.94, 35.7], [-1.16, 0.37, 34.99], [-7.57, 5.39, 34.99], [-7.29, 3.13, 34.92], [-0.9, 2.63, 34.92], [-2.01, 5.01, 34.57], [-8.42, 0.74, 34.57], [-3.34, 0.75, 34.31], [-9.75, 5.02, 34.31], [-10.88, 2.64, 33.97], [-4.45, 3.13, 33.96], [-4.19, 5.39, 33.89], [-10.6, 0.37, 33.9], [-10.25, 3.95, 33.19], [-3.84, 1.82, 33.19], [-12.79, 0.56, 33.14], [-6.38, 5.2, 33.14], [-6.76, 2.9, 32.65], [-0.35, 2.86, 32.65], [-11.48, 4.42, 32.23], [-5.09, 1.23, 32.34], [-8.91, 3.54, 32.41], [-2.58, 2.18, 32.23], [-3.9, 5.45, 31.66], [-10.21, 0.11, 31.7], [-1.33, 4.7, 31.7], [-7.7, 1.18, 31.52], [-6.12, 6.17, 31.16], [-12.51, 6.25, 31.05], [-0.37, 2.03, 30.51], [-6.53, 3.94, 30.78], [-2.6, 5.06, 30.77], [-9.07, 0.75, 30.72], [-8.83, 4.01, 30.27], [-2.52, 1.77, 30.1], [-2.07, 6.34, 29.87], [-8.36, 6.26, 29.81], [-9.74, 2.03, 29.96], [-2.89, 3.9, 29.61], [-10.37, 4.63, 28.71], [-4.63, 1.45, 28.95], [-5.18, 5.62, 29.11], [-11.6, 0.35, 29.21], [-11.68, 2.62, 28.88], [-5.66, 3.48, 28.74], [-4.87, 0.09, 28.05], [-11.48, 5.82, 28.18], [-7.72, 3.68, 28.51], [-12.74, 6.23, 27.09], [-1.72, 5.03, 27.8], [-8.34, 5.47, 27.63], [-6.26, 0.08, 27.15], [-12.71, 4.75, 29.05], [-3.47, 6.52, 27.22], [-10.17, 6.5, 27.11]], "relaxed_positions_A": [[-9.62, 0.0, 7.0], [-9.62, 3.36, 8.44], [-8.01, 6.72, 8.16], [-8.01, 2.11, 8.17], [-8.01, 4.6, 8.17], [-9.61, 6.72, 9.61], [-9.62, 3.36, 10.43], [-9.61, 6.72, 11.66], [-8.01, 3.36, 11.75], [-8.01, 5.4, 11.71], [-8.01, 1.31, 11.71], [-9.61, 3.36, 13.0], [-9.61, 0.0, 13.75], [-9.61, 3.36, 15.06], [-8.01, 0.0, 15.06], [-8.01, 2.05, 15.06], [-8.01, 4.67, 15.06], [-9.61, 0.0, 16.36], [-9.61, 3.36, 17.11], [-9.61, 0.0, 18.42], [-8.01, 3.36, 18.42], [-8.01, 5.41, 18.42], [-8.01, 1.31, 18.42], [-9.61, 3.36, 19.73], [-9.61, 0.0, 20.47], [-9.6, 3.35, 21.79], [-8.02, -0.0, 21.74], [-8.01, 2.04, 21.74], [-8.01, 4.67, 21.77], [-9.59, -0.0, 23.07], [-9.54, 3.32, 23.83], [-9.73, -0.0, 25.09], [-7.99, 3.3, 25.28], [-8.0, 5.43, 25.39], [-8.06, 1.23, 25.28], [-9.66, 3.33, 26.44], [-6.41, 0.0, 7.0], [-6.41, 3.36, 8.44], [-4.81, 6.72, 8.16], [-4.81, 2.11, 8.17], [-4.81, 4.6, 8.17], [-6.41, 6.72, 9.61], [-6.41, 3.36, 10.43], [-6.41, 6.72, 11.66], [-4.81, 3.36, 11.75], [-4.81, 5.4, 11.71], [-4.81, 1.31, 11.71], [-6.41, 3.36, 13.0], [-6.41, 0.0, 13.75], [-6.41, 3.36, 15.06], [-4.81, 0.0, 15.06], [-4.81, 2.05, 15.06], [-4.81, 4.67, 15.06], [-6.41, 0.0, 16.36], [-6.41, 3.36, 17.11], [-6.41, 0.0, 18.42], [-4.81, 3.36, 18.42], [-4.81, 5.41, 18.42], [-4.81, 1.31, 18.42], [-6.41, 3.36, 19.73], [-6.41, 0.0, 20.47], [-6.42, 3.35, 21.8], [-4.81, -0.01, 21.77], [-4.81, 2.04, 21.79], [-4.81, 4.66, 21.8], [-6.44, 0.01, 23.07], [-6.44, 3.32, 23.86], [-6.38, 0.06, 25.08], [-4.74, 3.37, 25.13], [-4.84, 5.42, 25.02], [-4.75, 1.31, 25.06], [-6.22, 3.34, 26.47], [-3.21, 0.0, 7.0], [-3.21, 3.36, 8.44], [-1.6, 6.72, 8.16], [-1.6, 2.11, 8.17], [-1.6, 4.6, 8.17], [-3.2, 6.72, 9.61], [-3.21, 3.36, 10.43], [-3.2, 6.72, 11.66], [-1.6, 3.36, 11.75], [-1.6, 5.4, 11.71], [-1.6, 1.31, 11.71], [-3.2, 3.36, 13.0], [-3.2, 0.0, 13.75], [-3.2, 3.36, 15.06], [-1.6, 0.0, 15.06], [-1.6, 2.05, 15.06], [-1.6, 4.67, 15.06], [-3.2, 0.0, 16.36], [-3.2, 3.36, 17.11], [-3.2, 0.0, 18.42], [-1.6, 3.36, 18.42], [-1.6, 5.41, 18.42], [-1.6, 1.31, 18.42], [-3.2, 3.36, 19.73], [-3.2, 0.0, 20.47], [-3.2, 3.35, 21.78], [-1.61, -0.01, 21.74], [-1.6, 2.04, 21.77], [-1.6, 4.65, 21.77], [-3.19, -0.03, 23.07], [-3.15, 3.33, 23.83], [-3.23, 6.67, 25.1], [-1.57, 3.22, 25.17], [-1.65, 5.34, 25.31], [-1.62, 1.19, 25.23], [-3.11, 3.46, 26.53], [-0.0, 0.0, 7.0], [-0.0, 3.36, 8.44], [-11.22, 6.72, 8.16], [-11.22, 2.11, 8.17], [-11.22, 4.6, 8.17], [-12.82, 6.72, 9.61], [-0.0, 3.36, 10.43], [-0.0, 6.72, 11.66], [-11.22, 3.36, 11.75], [-11.22, 5.4, 11.71], [-11.22, 1.31, 11.71], [0.0, 3.36, 13.0], [0.0, 0.0, 13.75], [0.0, 3.36, 15.06], [-11.22, 0.0, 15.06], [-11.22, 2.05, 15.06], [-11.22, 4.67, 15.06], [0.0, 0.0, 16.36], [0.0, 3.36, 17.11], [0.0, 0.0, 18.42], [-11.22, 3.36, 18.42], [-11.22, 5.41, 18.42], [-11.22, 1.31, 18.42], [0.0, 3.36, 19.73], [0.0, 0.0, 20.47], [-12.82, 3.35, 21.78], [-11.22, 6.71, 21.78], [-11.22, 2.04, 21.79], [-11.22, 4.65, 21.78], [-0.04, -0.03, 23.06], [-0.02, 3.33, 23.85], [-12.82, 6.63, 25.1], [-11.19, 3.33, 25.14], [-11.24, 5.35, 24.85], [-11.3, 1.29, 25.02], [-12.82, 3.26, 26.58], [-7.01, 2.82, 46.57], [-0.61, 3.1, 46.57], [-4.42, 1.73, 46.76], [-10.83, 4.17, 46.75], [-9.14, 2.93, 46.09], [-2.73, 2.97, 46.09], [-3.17, 5.05, 45.81], [-9.59, 0.86, 45.81], [-5.74, 2.09, 45.89], [-12.15, 3.82, 45.88], [-11.63, 0.49, 45.04], [-5.22, 5.42, 45.05], [-5.08, 3.17, 44.79], [-11.5, 2.74, 44.78], [-12.64, 5.16, 45.03], [-6.24, 0.75, 45.03], [-1.07, 0.83, 44.35], [-7.48, 5.08, 44.35], [-8.6, 2.71, 43.9], [-2.19, 3.2, 43.89], [-1.89, 5.47, 44.02], [-8.3, 0.44, 44.03], [-7.94, 4.04, 43.18], [-1.53, 1.87, 43.18], [-10.52, 0.55, 43.22], [-4.11, 5.36, 43.22], [-4.43, 2.97, 42.66], [-10.85, 2.94, 42.66], [-9.26, 4.62, 42.42], [-2.85, 1.28, 42.43], [-6.69, 3.68, 42.23], [-0.28, 2.23, 42.22], [-1.58, 5.6, 41.72], [-7.99, 0.3, 41.73], [-11.84, 4.67, 41.49], [-5.43, 1.25, 41.48], [-3.84, 6.29, 41.26], [-10.24, 6.34, 41.26], [-10.62, 1.92, 40.76], [-4.21, 3.99, 40.76], [-0.35, 5.24, 40.72], [-6.76, 0.65, 40.72], [-6.41, 3.8, 40.01], [0.01, 2.1, 40.01], [-12.53, 6.56, 39.94], [-6.14, 6.06, 39.94], [-7.25, 1.72, 39.59], [-0.84, 4.17, 39.59], [-8.58, 4.18, 39.33], [-2.17, 1.73, 39.33], [-3.3, 6.06, 38.99], [-9.7, 6.56, 38.98], [-9.43, 2.1, 38.91], [-3.02, 3.8, 38.92], [-2.67, 0.66, 38.21], [-9.08, 5.24, 38.21], [-5.21, 3.99, 38.16], [-11.62, 1.91, 38.16], [-12.0, 6.33, 37.67], [-5.6, 6.29, 37.67], [-4.0, 1.23, 37.44], [-10.41, 4.65, 37.45], [-1.43, 0.29, 37.24], [-7.84, 5.63, 37.23], [-9.15, 2.25, 36.67], [-2.73, 3.63, 36.67], [-6.58, 1.31, 36.46], [-0.17, 4.61, 36.45], [-11.39, 2.93, 36.24], [-4.98, 2.98, 36.24], [-5.36, 5.28, 35.74], [-11.77, 0.63, 35.74], [-7.9, 1.88, 35.7], [-1.49, 4.01, 35.7], [-1.14, 0.44, 34.99], [-7.55, 5.46, 34.98], [-7.27, 3.19, 34.92], [-0.88, 2.7, 34.92], [-1.99, 5.08, 34.57], [-8.4, 0.81, 34.57], [-3.32, 0.82, 34.31], [-9.73, 5.09, 34.31], [-10.86, 2.7, 33.96], [-4.43, 3.2, 33.96], [-4.17, 5.46, 33.89], [-10.58, 0.44, 33.9], [-10.23, 4.02, 33.19], [-3.82, 1.88, 33.18], [-12.77, 0.63, 33.14], [-6.36, 5.27, 33.14], [-6.74, 2.97, 32.64], [-0.33, 2.93, 32.64], [-11.46, 4.5, 32.24], [-5.06, 1.3, 32.31], [-8.9, 3.63, 32.37], [-2.56, 2.25, 32.23], [-3.88, 5.5, 31.65], [-10.22, 0.21, 31.7], [-1.31, 4.76, 31.68], [-7.68, 1.26, 31.56], [-6.1, 6.23, 31.18], [-12.49, 6.32, 31.07], [-0.34, 2.09, 30.5], [-6.52, 3.97, 30.74], [-2.59, 5.12, 30.76], [-9.04, 0.82, 30.76], [-8.79, 4.05, 30.21], [-2.5, 1.82, 30.11], [-2.05, 6.39, 29.84], [-8.32, 6.32, 29.9], [-9.66, 2.07, 29.9], [-2.9, 3.96, 29.6], [-10.34, 4.7, 28.73], [-4.59, 1.53, 28.93], [-5.17, 5.71, 29.11], [-11.6, 0.4, 29.19], [-11.65, 2.66, 28.85], [-5.61, 3.56, 28.72], [-4.83, 0.17, 28.05], [-11.48, 5.85, 28.18], [-7.67, 3.95, 28.4], [-12.74, 6.23, 27.07], [-1.72, 5.04, 27.81], [-8.24, 5.81, 27.73], [-6.21, 0.18, 27.14], [-12.69, 4.77, 29.03], [-3.45, 6.54, 27.2], [-10.18, 6.54, 27.09]], "largest_force_eV_per_A": 0.074}, "notes_on_the_results": {"warnings": ["The joined cell has rearranged, moving an atom of O in Y₂SiO₅ by 2.9 Å, and another search could end elsewhere.", "The crystals have begun to react or mix, and the values include that. These atoms have lost at least half of their shortest bonds to their own crystal, and are bonded to the other: 1 O of Y₂SiO₅ (from Y to Sn)."]}, "run_times": ["structure search with the learned potential PET-MAD and D3 (272 atoms): 822 s on 16 vCPUs (Intel Xeon).", "r²SCAN+rVV10 potentials and edges of a bulk crystal in our DFT code, 2 runs (6 to 32 atoms): 6 to 22 s each on 16 vCPUs (Intel Xeon).", "HSE06 band edges of a bulk crystal in our DFT code (6 atoms): 5 s on 16 vCPUs (AMD EPYC).", "HSE06 band edges of a bulk crystal in our DFT code (32 atoms): 7 s on 60 vCPUs (AMD EPYC).", "r²SCAN+rVV10 relaxation of a slab in our DFT code, 5 runs (128 to 272 atoms): 102 to 2,267 s each on 16 vCPUs (AMD EPYC, Intel Xeon).", "r²SCAN+rVV10 single point of a slab in our DFT code, 5 runs (128 to 272 atoms): 62 to 545 s each on 16 vCPUs (AMD EPYC, Intel Xeon)."]}